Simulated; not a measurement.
{"formula": "Mg3Ga5", "space_group": "Cmcm", "property": "plasma frequency and Fermi velocity", "method": {"name": "r²SCAN", "program": "The DFT code and BoltzTraP2 26.3.1", "known_error": "In our tests on 28 metals, its plasma frequencies missed the measured ones by 13% in the median and were mostly too high, most of all in the magnets Fe and FeSn, at 1.7 and 2.6 times the measured."}, "notes": ["BoltzTraP2 interpolated the bands from 2238 irreducible k-points. The sums over the Fermi surface are at 300 K, without spin–orbit coupling. The plasma frequency is Drude's, unscreened. All electrons are taken to have one mean free path λ, which isn't calculated. Correlations that make electrons heavier are left out."], "structure": {"cell": {"a": 4.145, "b": 9.392, "c": 15.629}, "sites": [["Mg", "4c", 0, 0.138, 0.25], ["Mg", "8f", 0, 0.4159, 0.1296], ["Ga", "4c", 0, 0.8497, 0.25], ["Ga", "8f", 0, 0.1314, 0.0251], ["Ga", "8f", 0, 0.2956, 0.6134]], "relaxed_in": "r²SCAN", "starting_structure": "a guess, made by putting other elements into another crystal's structure, and relaxing or resizing it with learned potentials"}, "values": {"plasma_frequency_eV": 4.31, "rms_fermi_velocity_1e5_m_per_s": 8.08, "resistivity_times_mean_free_path_1e-16_ohm_m2": 23.3, "lowest_plasma_frequency_eV": 3.36, "highest_plasma_frequency_eV": 5.28, "resistivity_times_mean_free_path_along_best_axis_1e-16_ohm_m2": 16.1, "resistivity_times_mean_free_path_along_worst_axis_1e-16_ohm_m2": 35.0}, "ground_state": {"method": "r²SCAN", "program": "dft", "energy_above_hull_meV_per_atom": 21, "magnetic_order": "none"}, "notes_on_the_results": {"notes": ["The plasma frequency is 5.28 eV along a, 4.08 along c and 3.36 along b, with a root mean square of 4.31. On their own k-mesh, these sums have 0.21 states per eV and atom at the Fermi level.", "The resistivity times λ is 16.1 × 10⁻¹⁶ Ω m² along a, 26.5 along c and 35.0 along b, with a harmonic mean of 23.3."]}, "run_times": {"this_property": ["r²SCAN single point with band energies, 10 runs (16 atoms, 225 k-points): from 12 s (bands at 60 k-points) to 78 s (bands at 928 k-points) on 16 vCPUs (AMD EPYC), summing to 6.6 min.", "BoltzTraP2, band interpolation and Boltzmann transport, 5 runs (16 atoms, 8 bands): from 5 s (60 irreducible k-points) to 39 s (2,238 irreducible k-points) on 4 vCPUs (AMD EPYC), summing to 72 s.", "Together these used 1.8 vCPU-hours."]}}